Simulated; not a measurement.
{"series": "Pairs of an interstitial F with a defect between the sites in 4H-SiC, at the charge -1", "what_changes": "the partner", "about": "These values are gathered from the members' own records, and the series may have further members that aren't given here. A pair of members is compared in the methods that have both. The methods disagree on it if two put it in opposite orders, each by more than any stated margin, and it's otherwise too close to tell if one is within that margin. Signs are counted likewise. A percentage is null where the mean size is within the margin. Agreement between methods doesn't show that they're right.", "quantities": [{"quantity": "the relaxation volume with the Fermi level tied to the valence band's edge, in Å³", "methods_and_checks": ["Plane-wave PAW DFT, from supercells' stresses, with each method on its own lattice. Against measurements, and as a share of their mean size, HSE06 missed the volumes of 12 dopants in Si, Ge, GaAs and diamond by 20% on average, the pressure shifts of 16 levels in Si, Ge, GaAs and InP by 19%, and the traceless dipoles of 6 defects in Si and diamond by 26%, with every clear sign right. Most of those levels' shifts are largely the band's own. No other host was checked, and so no oxide or nitride."], "members": [{"member": "an interstitial C", "HSE06": 17.3, "DD-r²SCAN": 17.5, "r²SCAN": 17.8}, {"member": "an interstitial O", "HSE06": 16.3, "DD-r²SCAN": 16.4, "r²SCAN": 16.7}], "agreement": {"margin": 0.7, "all methods": {"on_each_member's_sign": {"agree": 2, "disagree": 0}, "on_each_pair's_order": {"agree": 1, "disagree": 0}}, "DD-r²SCAN against HSE06": {"on_each_member's_sign": {"agree": 2, "disagree": 0}, "on_each_pair's_order": {"agree": 1, "disagree": 0}, "mean_difference": 0.15, "mean_absolute_difference_as_percent_of_the_mean_size": 0.9, "mean_absolute_difference_in_changes_between_members_as_percent_of_their_mean_size": 10.0}, "r²SCAN against HSE06": {"on_each_member's_sign": {"agree": 2, "disagree": 0}, "on_each_pair's_order": {"agree": 1, "disagree": 0}, "mean_difference": 0.45, "mean_absolute_difference_as_percent_of_the_mean_size": 2.7, "mean_absolute_difference_in_changes_between_members_as_percent_of_their_mean_size": 10.0}}}]}